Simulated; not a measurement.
{"formula": "FrAlH2", "space_group": "Cmcm", "property": "effective masses", "method": {"name": "r²SCAN without spin–orbit coupling or phonons, as the bare bands' conductivity masses, averaged over each edge's carriers at 300 K", "program": "The DFT code and BoltzTraP2 26.3.1", "known_error": "Our tests don't cover masses that fail their checks, or that are from a gap under 0.1 eV."}, "notes": ["Carrier masses, by BoltzTraP2 on the DFT code's bands in r²SCAN without spin–orbit coupling, whose gap is 1.06 eV. They are averaged over the carriers in all of a band edge's valleys at 300 K, with one relaxation time. Below, k is in the reciprocal axes of the conventional cell. The figures in these notes are only a guide, and aren't given as values.", "The remaining notes are on the crystal's structure and ground state.", "Nearly all the compounds of Fr from which the hull is built are copies of like elements' compounds, so a missing competing phase is likelier than usual."], "caution": "Some of these results are doubtful; see the notes after them.", "values": {"electron_mass_mₑ": null, "hole_mass_mₑ": null}, "structure": {"cell": {"a": 6.24, "b": 13.089, "c": 4.896}, "sites": [["Fr", "4c", 0, 0.1481, 0.25], ["Al", "4c", 0, 0.4538, 0.25], ["H", "8g", 0.2042, 0.3709, 0.25]], "relaxed_in": "r²SCAN", "starting_structure": "a guess, made by putting other elements into another crystal's structure, with its cell estimated from like compounds, by learned potentials and a fit to DFT's volumes"}, "ground_state": {"method": "r²SCAN", "program": "dft", "energy_above_hull_meV_per_atom": 9, "magnetic_order": "none"}, "notes_on_the_results": {"notes": ["Electrons, whose edge lies at a point near k = (0, 0.71, 0): 0.11 mₑ along c, 0.68 along a and 3.15 along b, with a harmonic mean of 0.27. Their band comes within 0.02 eV of that edge at Γ, where the gap counts as direct. Their density-of-states mass, with all bands and valleys, is 0.87 mₑ. At the edge's own wavevector, the next band lies 0.56 eV higher. Among the states within 0.1 eV of the edge, that vertical distance falls to about 0.16 eV.", "Holes, whose edge lies at Γ: 0.12 mₑ along c, 3.05 along a and 6.08 along b, with a harmonic mean of 0.33. Their density-of-states mass, with all bands and valleys, is 1.14 mₑ. At the edge's own wavevector, the next band lies 1.82 eV lower. Among the states within 0.1 eV of the edge, that vertical distance falls to about 1.60 eV.", "The interpolation failed our checks on a uniform k-mesh of 280 points, so these masses are from one of 2,080, with any finer points near the band edges.", "These masses aren't settled, since they fail our usual checks: an interpolated band edge lies 19 meV from the calculated one.", "The remaining notes are on the crystal's structure and ground state.", "At its size, the gap in r²SCAN is typically 20 to 40% too narrow, by our tests, and can be under half the real one."]}, "run_times": {"this_property": ["r²SCAN single point with band energies, 6 runs (8 atoms, 48 k-points): from 3 s (bands at 1 k-point) to 9 s (bands at 137 k-points) on 4 vCPUs (AMD EPYC), summing to 33 s.", "r²SCAN single point with band energies, 19 runs (8 atoms, 48 k-points): from 8 s (bands at 249 k-points) to 1.8 min (bands at 2,969 k-points) on 16 vCPUs, summing to 8.6 min.", "BoltzTraP2, band interpolation and Boltzmann transport (8 atoms, 3 bands, 657 irreducible k-points): 22 s on 4 vCPUs (AMD EPYC).", "BoltzTraP2, band interpolation and Boltzmann transport, 2 runs (8 atoms, 3 bands): 1.9 min (1,825 irreducible k-points) and 8.6 min (4,206 irreducible k-points) on 32 vCPUs.", "Together these used 7.9 vCPU-hours."]}}